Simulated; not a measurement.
{"series": "Wet etching by F⁻, with 3 further water molecules: MF₃–NH₂", "what_changes": "the element M", "about": "These values are gathered from the members' own records, and the series may have further members that aren't given here. A pair of members is compared in the methods that have both. The methods disagree on it if two put it in opposite orders, each by more than any stated margin, and it's otherwise too close to tell if one is within that margin. Signs are counted likewise. A percentage is null where the mean size is within the margin. Agreement between methods doesn't show that they're right.", "quantities": [{"quantity": "the free-energy barrier at 25 °C, in kJ/mol, as the largest rise from the separate reactants, their complex or an intermediate", "methods_and_checks": ["Each cluster is a free molecule, whose name gives the bond that breaks after a dash, or as atoms 1 and 2 of its SMILES, and one step's rate isn't a film's etch rate. The functionals' values are def2-TZVPD single points by PySCF 2.15.1, in SMD water unless another continuum is named, on B3LYP-D4's structures, which a learned potential proposed, and with B3LYP-D4's vibrations. Any CCSD(T) is Psi4 1.11's DLPNO, with MP2's correction to the basis limit and ωB97M-V's solvation. The separate reactants are the cluster alone, and the etchant with its waters, each at 1 mol/L but for water, which is pure. Every method's barrier is along the path whose top is the lowest found by ωB97M-V, though it may start from a minimum beside that path, and every method's highest free energy is on that same path, which needn't be the lowest by the other methods. These calculations missed their check against measurements. ωB97M-V's barriers are 13 kJ/mol (17%) off on average for molecules in water, and order 49 of 53 clearly different pairs rightly, but its differences are about as far off as the measured ones are large. Against films' etch rates it's 27 kJ/mol (30%) off for Si, Ge and their compounds, and 44 (54%) too low for metals' oxides. It orders only 24 of 35 clear pairs of films rightly, and wrongly makes nitride faster than silica in dilute HF, and Ge slower than Si in H₂O₂.", {"for": ["TiF₃–NH₂", "ZrF₃–NH₂", "HfF₃–NH₂"], "about": "A metal starts with at most four neighbours here, fewer than it has in many solids, and so may react far more easily than its film. Its levels include its uptake of water, which is taken to be fast, so they aren't like for like with a nonmetal's. It can take up only the case's own few waters, which it shares with any second metal, so it may still have too few."}], "members": [{"member": "SiF₃–NH₂", "note": "Associative.", "ωB97M-V": 38.0, "PBE0-D3(BJ)": 43.7, "r²SCAN-D4": 38.2, "LC-ωPBE-D3(BJ)": 44.2, "CCSD(T)": 44.7, "ωB97M-V in C-PCM": 38.3}, {"member": "GeF₃–NH₂", "note": "Associative.", "ωB97M-V": 72.2, "PBE0-D3(BJ)": 70.4, "r²SCAN-D4": 74.4, "LC-ωPBE-D3(BJ)": 75.4, "CCSD(T)": 65.5, "ωB97M-V in C-PCM": 66.6}, {"member": "TiF₃–NH₂", "note": "Binding first.", "ωB97M-V": 41.5, "PBE0-D3(BJ)": 37.4, "r²SCAN-D4": 38.7, "LC-ωPBE-D3(BJ)": 40.0, "CCSD(T)": 58.4, "ωB97M-V in C-PCM": 43.0}, {"member": "ZrF₃–NH₂", "note": "Binding first.", "ωB97M-V": 47.6, "PBE0-D3(BJ)": 51.3, "r²SCAN-D4": 44.3, "LC-ωPBE-D3(BJ)": 53.8, "CCSD(T)": 51.3, "ωB97M-V in C-PCM": 47.2}, {"member": "HfF₃–NH₂", "note": "Binding first.", "ωB97M-V": 48.9, "PBE0-D3(BJ)": 56.0, "r²SCAN-D4": 49.1, "LC-ωPBE-D3(BJ)": 56.6, "CCSD(T)": 54.3, "ωB97M-V in C-PCM": 50.1}], "agreement": {"margin": 4.0, "all methods": {"on_each_member's_sign": {"agree": 5, "disagree": 0}, "on_each_pair's_order": {"agree": 6, "disagree": 3, "too_close_to_tell": 1}}, "PBE0-D3(BJ) against ωB97M-V": {"on_each_member's_sign": {"agree": 5, "disagree": 0}, "on_each_pair's_order": {"agree": 8, "disagree": 0, "too_close_to_tell": 2}, "mean_difference": 2.12, "mean_absolute_difference_as_percent_of_the_mean_size": 9.0, "mean_absolute_difference_in_changes_between_members_as_percent_of_their_mean_size": 39.4}, "r²SCAN-D4 against ωB97M-V": {"on_each_member's_sign": {"agree": 5, "disagree": 0}, "on_each_pair's_order": {"agree": 8, "disagree": 0, "too_close_to_tell": 2}, "mean_difference": -0.7, "mean_absolute_difference_as_percent_of_the_mean_size": 3.5, "mean_absolute_difference_in_changes_between_members_as_percent_of_their_mean_size": 18.5}, "LC-ωPBE-D3(BJ) against ωB97M-V": {"on_each_member's_sign": {"agree": 5, "disagree": 0}, "on_each_pair's_order": {"agree": 8, "disagree": 0, "too_close_to_tell": 2}, "mean_difference": 4.36, "mean_absolute_difference_as_percent_of_the_mean_size": 10.0, "mean_absolute_difference_in_changes_between_members_as_percent_of_their_mean_size": 28.2}, "CCSD(T) against ωB97M-V": {"on_each_member's_sign": {"agree": 5, "disagree": 0}, "on_each_pair's_order": {"agree": 6, "disagree": 2, "too_close_to_tell": 2}, "mean_difference": 5.2, "mean_absolute_difference_as_percent_of_the_mean_size": 15.9, "mean_absolute_difference_in_changes_between_members_as_percent_of_their_mean_size": 66.2}, "ωB97M-V in C-PCM against ωB97M-V": {"on_each_member's_sign": {"agree": 5, "disagree": 0}, "on_each_pair's_order": {"agree": 8, "disagree": 0, "too_close_to_tell": 2}, "mean_difference": -0.6, "mean_absolute_difference_as_percent_of_the_mean_size": 3.6, "mean_absolute_difference_in_changes_between_members_as_percent_of_their_mean_size": 20.8}}}, {"quantity": "the path's highest free energy above the separate reactants at 25 °C, in kJ/mol", "methods_and_checks": ["Each cluster is a free molecule, whose name gives the bond that breaks after a dash, or as atoms 1 and 2 of its SMILES, and one step's rate isn't a film's etch rate. The functionals' values are def2-TZVPD single points by PySCF 2.15.1, in SMD water unless another continuum is named, on B3LYP-D4's structures, which a learned potential proposed, and with B3LYP-D4's vibrations. Any CCSD(T) is Psi4 1.11's DLPNO, with MP2's correction to the basis limit and ωB97M-V's solvation. The separate reactants are the cluster alone, and the etchant with its waters, each at 1 mol/L but for water, which is pure. Every method's barrier is along the path whose top is the lowest found by ωB97M-V, though it may start from a minimum beside that path, and every method's highest free energy is on that same path, which needn't be the lowest by the other methods. These calculations missed their check against measurements. ωB97M-V's barriers are 13 kJ/mol (17%) off on average for molecules in water, and order 49 of 53 clearly different pairs rightly, but its differences are about as far off as the measured ones are large. Against films' etch rates it's 27 kJ/mol (30%) off for Si, Ge and their compounds, and 44 (54%) too low for metals' oxides. It orders only 24 of 35 clear pairs of films rightly, and wrongly makes nitride faster than silica in dilute HF, and Ge slower than Si in H₂O₂.", {"for": ["TiF₃–NH₂", "ZrF₃–NH₂", "HfF₃–NH₂"], "about": "A metal starts with at most four neighbours here, fewer than it has in many solids, and so may react far more easily than its film. Its levels include its uptake of water, which is taken to be fast, so they aren't like for like with a nonmetal's. It can take up only the case's own few waters, which it shares with any second metal, so it may still have too few."}], "members": [{"member": "SiF₃–NH₂", "ωB97M-V": 27.6, "PBE0-D3(BJ)": 29.8, "r²SCAN-D4": 23.9, "LC-ωPBE-D3(BJ)": 30.9, "CCSD(T)": 29.5, "ωB97M-V in C-PCM": 32.7}, {"member": "GeF₃–NH₂", "ωB97M-V": 28.1, "PBE0-D3(BJ)": 28.6, "r²SCAN-D4": 23.6, "LC-ωPBE-D3(BJ)": 32.8, "CCSD(T)": 28.4, "ωB97M-V in C-PCM": 31.4}, {"member": "TiF₃–NH₂", "ωB97M-V": -59.1, "PBE0-D3(BJ)": -54.0, "r²SCAN-D4": -69.0, "LC-ωPBE-D3(BJ)": -55.1, "CCSD(T)": -60.7, "ωB97M-V in C-PCM": -72.3}, {"member": "ZrF₃–NH₂", "ωB97M-V": -105.1, "PBE0-D3(BJ)": -88.1, "r²SCAN-D4": -108.7, "LC-ωPBE-D3(BJ)": -98.2, "CCSD(T)": -103.7, "ωB97M-V in C-PCM": -145.0}, {"member": "HfF₃–NH₂", "ωB97M-V": -115.7, "PBE0-D3(BJ)": -97.3, "r²SCAN-D4": -117.7, "LC-ωPBE-D3(BJ)": -108.5, "CCSD(T)": -110.4, "ωB97M-V in C-PCM": -158.2}], "agreement": {"margin": 4.0, "all methods": {"on_each_member's_sign": {"agree": 5, "disagree": 0}, "on_each_pair's_order": {"agree": 9, "disagree": 0, "too_close_to_tell": 1}}, "PBE0-D3(BJ) against ωB97M-V": {"on_each_member's_sign": {"agree": 5, "disagree": 0}, "on_each_pair's_order": {"agree": 9, "disagree": 0, "too_close_to_tell": 1}, "mean_difference": 8.64, "mean_absolute_difference_as_percent_of_the_mean_size": 12.9, "mean_absolute_difference_in_changes_between_members_as_percent_of_their_mean_size": 12.0}, "r²SCAN-D4 against ωB97M-V": {"on_each_member's_sign": {"agree": 5, "disagree": 0}, "on_each_pair's_order": {"agree": 9, "disagree": 0, "too_close_to_tell": 1}, "mean_difference": -4.74, "mean_absolute_difference_as_percent_of_the_mean_size": 7.1, "mean_absolute_difference_in_changes_between_members_as_percent_of_their_mean_size": 4.0}, "LC-ωPBE-D3(BJ) against ωB97M-V": {"on_each_member's_sign": {"agree": 5, "disagree": 0}, "on_each_pair's_order": {"agree": 9, "disagree": 0, "too_close_to_tell": 1}, "mean_difference": 5.22, "mean_absolute_difference_as_percent_of_the_mean_size": 7.8, "mean_absolute_difference_in_changes_between_members_as_percent_of_their_mean_size": 2.5}, "CCSD(T) against ωB97M-V": {"on_each_member's_sign": {"agree": 5, "disagree": 0}, "on_each_pair's_order": {"agree": 9, "disagree": 0, "too_close_to_tell": 1}, "mean_difference": 1.46, "mean_absolute_difference_as_percent_of_the_mean_size": 3.1, "mean_absolute_difference_in_changes_between_members_as_percent_of_their_mean_size": 3.7}, "ωB97M-V in C-PCM against ωB97M-V": {"on_each_member's_sign": {"agree": 5, "disagree": 0}, "on_each_pair's_order": {"agree": 9, "disagree": 0, "too_close_to_tell": 1}, "mean_difference": -17.4, "mean_absolute_difference_as_percent_of_the_mean_size": 31.0, "mean_absolute_difference_in_changes_between_members_as_percent_of_their_mean_size": 32.9}}}]}